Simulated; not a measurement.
{"formula": "Li3RaP2", "space_group": "C2/m", "property": "band gap", "method": {"name": "HSE06, without phonons or spin–orbit coupling, but for the values that name the coupling", "program": "dft", "known_error": "In our tests on 150 semiconductors to which it gave 1 to 4 eV, HSE06 missed the measured gap by 0.3 eV on average, and was up to about 1 eV too narrow in ionic ones."}, "notes": ["HSE06's band edges were sought on its k-mesh, at points where the ground state's bands lie at or near their edges, and where its own levels pointed to a narrower gap. So a place that symmetry doesn't fix is usually taken from those bands, and is only rough.", "The change that spin–orbit coupling makes to the gap is from HSE06 made self-consistent with it.", "Coordinates of k are in the reciprocal axes of the conventional cell.", "The remaining notes are on the crystal's structure and ground state.", "Nearly all the compounds of Ra from which the hull is built are copies of like elements' compounds, so a missing competing phase is likelier than usual."], "values": {"band_gap_eV": 1.06, "gap_type": "indirect", "valence_top_at": "near k = (0.33, 0, −0.47)", "conduction_bottom_at": "near k = (0, 0.5, 0.5)", "least_direct_gap_eV": 1.23, "least_direct_gap_at": "near k = (0.66, 0, −0.56)", "band_gap_with_spin_orbit_eV": 1.05, "least_direct_gap_with_spin_orbit_eV": 1.24}, "structure": {"cell": {"a": 15.565, "b": 4.41, "c": 7.798, "beta": 113.03}, "sites": [["Li", "4i", 0.0226, 0, 0.3419], ["Li", "4i", 0.3205, 0, 0.5528], ["Li", "4i", 0.4016, 0, 0.315], ["Ra", "4i", 0.1558, 0, 0.0885], ["P", "4i", 0.1677, 0, 0.6414], ["P", "4i", 0.4844, 0, 0.8448]], "relaxed_in": "r²SCAN", "starting_structure": "a guess, made by putting other elements into another crystal's structure, with its cell estimated from like compounds, by learned potentials and a fit to DFT's volumes"}, "ground_state": {"method": "r²SCAN", "program": "dft", "energy_above_hull_meV_per_atom": 5, "band_gap_eV": 0.77, "band_gap_with_spin_orbit_eV": 0.76, "magnetic_order": "none"}, "run_times": {"this_property": ["HSE06 single point with band energies, 2 runs (12 atoms): 7 s (16 k-points, bands at 3 k-points) and 29 s (72 k-points, bands at 6 k-points) on 16 vCPUs (Intel Xeon).", "HSE06+SOC single point with band energies (12 atoms, 16 k-points, bands at 3 k-points): 4.9 min on 32 vCPUs (Intel Xeon).", "Together these used 2.8 vCPU-hours."]}}